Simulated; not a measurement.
{"material": "Pca2₁ CoAsS(010) on I-4 Cu₂ZnSnS₄(100)", "family": "junctions of semiconductors and insulators", "design": {"substrate": "Cu2ZnSnS4", "film": "CoAsS", "fit": 1}, "method": "One abrupt interface between two stoichiometric slabs in vacuum, at 0 K, with the film strained to the substrate. Indices are on the axes of each space group's standard setting. Each crystal was relaxed beforehand in r²SCAN+rVV10 in VASP. The learned potential PET-MAD ranked its faces and endings, and with D3 chose the arrangement, and but for magnetic metals and some other magnets set the film's thinning and inner displacements and each slab's far face, which DFT holds as they are. r²SCAN+rVV10 in our DFT code (PAW, 480 eV, dipole correction) relaxed up to 6 Å on each side of the interface, and the same atoms of each slab alone, for up to three pairs of endings. The values are those of the pair with the highest work of separation less the cost of its two cuts, which is the potential's less what the bare slabs gain in DFT. Band edges are those of the unstrained bulk crystals in HSE06, plus any spin–orbit shift from r²SCAN in VASP, lined up by the atoms' potentials in each slab's middle, and followed to the interface along any field there.", "check_against_measurements": {"summary": "The valence offsets were compared with published measurements on 103 pairs, whatever face was measured, and the conduction offsets on 40, many of them derived from measured gaps. They were 0.91 and 0.93 eV off (root mean square). Half of the valence offsets were within 0.38 eV, but 19 missed by over 1 eV, and the worst by 3.9 eV. Sorted afterwards, those with a face that is said to be made neutral by a partly filled plane, or with a warning of a field, did no better than predicting no change, and those with a gap of over 6 eV were about 1.2 eV off. The work and the dipole are unchecked. About a fifth of the library was added after this comparison: most of its magnets, ordered alloys and semimetals, every crystal of over 24 atoms, and those with Pr, Nd or a noble gas.", "properties": {"valence offset": {"bar": "missed, with a mean error in a change of 0.92 eV, against a bar of 0.35 and 1.76 for predicting no change", "least_change_taken_as_resolved": "0.95 eV"}, "conduction offset": {"bar": "missed, with a mean error in a change of 0.70 eV, against a bar of 0.35 and 1.42 for predicting no change", "least_change_taken_as_resolved": "0.95 eV"}}}, "warnings": ["Nothing tests how far the two crystals would react in time, or whether this interface could be grown. Other faces, endings or oxygen contents can give very different values."], "caution": "Some of these results are doubtful; see the notes after them.", "substrate": {"formula": "Cu2ZnSnS4", "space_group": "I-4", "lattice_lengths_A": [5.396, 5.396, 10.769], "face": "(100)", "cells_in_the_ending": 1, "outer_planes_before_relaxing": "S₂, Cu₂ZnSn at 1.4 Å, S₄ at 2.8 Å (the cut goes through a plane of S₄, and leaves it partly filled, with S₂)", "on_the_relaxed_bare_face": "each element's outermost atom lies at a depth of 0.0 Å for S, 1.1 Å for Sn, 1.4 Å for Zn and 1.6 Å for Cu", "hse06_gap_eV": 1.33, "r2scan_rvv10_gap_without_spin_orbit_coupling_eV": 0.49, "spin_orbit_coupling_included": true, "bare_ionisation_energy_eV": 5.69, "bare_electron_affinity_eV": 4.36}, "film": {"formula": "CoAsS", "space_group": "Pca2_1", "lattice_lengths_A": [5.544, 5.55, 5.539], "face": "(010)", "cells_in_the_ending": 1, "outer_planes_before_relaxing": "S₂, Co₂ at 0.6 Å, As₂ at 1.3 Å, As₂ at 2.8 Å", "on_the_relaxed_bare_face": "each element's outermost atom lies at a depth of 0.0 Å for S, 0.8 Å for Co and 1.3 Å for As", "note": "The lattice lengths are the unstrained crystal's, and the bare levels the strained film's.", "hse06_gap_eV": 1.78, "r2scan_rvv10_gap_without_spin_orbit_coupling_eV": 1.12, "spin_orbit_coupling_included": true, "bare_ionisation_energy_eV": 6.12, "bare_electron_affinity_eV": 4.33}, "fit": "2 cells of CoAsS(010) on 1 of Cu₂ZnSnS₄(100), with [100] along [010], in 58.1 Å² and 168 atoms; the film is strained by −2.7% and −2.8% in the plane and +1.1% along its normal", "values": {"valence_offset_eV": -0.14, "conduction_offset_eV": 0.32, "work_of_separation_J_per_m2": 0.89, "shortest_distance_across_A": 2.21, "interface_dipole_eV": 0.29, "alignment": "between types I and II, as the two valence edges are nearly level"}, "standard_errors": {}, "definitions": {"valence_offset_eV": "The film's valence edge less the substrate's.", "conduction_offset_eV": "The film's conduction edge less the substrate's.", "work_of_separation_J_per_m2": "The energy to part the interface into two relaxed slabs, with the film still strained.", "shortest_distance_across_A": "The shortest distance between an atom of the substrate and one of the film.", "interface_dipole_eV": "How far joining raises the film's levels against the substrate's, from where a common vacuum level puts them."}, "search": ["the learned potential PET-MAD, with D3's dispersion, relaxed 32 placings of 2 pairs of endings, and has a work of separation of 0.94 J/m² for this one", "Cu₂ZnSnS₄ ends, before relaxing and in one cell of its face, in S₂, Cu₂ZnSn at 1.4 Å, S₄ at 2.8 Å (the cut goes through a plane of S₄, and leaves it partly filled, with S₂)", "CoAsS ends, before relaxing and in one cell of its face, in S₂, Co₂ at 0.6 Å, As₂ at 1.3 Å, As₂ at 2.8 Å"], "other_endings": ["in the same DFT with Cu₂ZnSnS₄ ending in another arrangement of the same planes, which ranks 0.14 J/m² behind: valence offset −0.48 eV, conduction offset −0.02 eV, dipole −0.90 eV and work of separation 0.71 J/m², with a bare ionisation energy of 6.54 eV for Cu₂ZnSnS₄ and Co–S nearest across (its joined cell's furthest atom, of S, moved 1.16 Å)"], "bonding": "shortest distance across 2.21 Å (Co–S, the film's atom first); contacts within 1.17 times their covalent radii and 0.7 Å of both atoms' shortest: Co–S 3.4 per nm² at 2.21–2.24 Å, S–Cu 1.7 per nm² at 2.24 Å, Co–Sn 1.7 per nm² at 2.89 Å", "structure": {"cell_A": [[5.396, 0.0, 0.0], [0.0, 10.769, 0.0], [0.0, 0.0, 60.48]], "symbols": "S S Cu Cu Zn Sn S S S S Cu Cu Zn Sn S S S S Cu Cu Zn Sn S S S S Cu Cu Zn Sn S S S S Cu Cu Zn Sn S S S S Cu Cu Zn Sn S S S S Cu Cu Zn Sn S S S S Cu Cu Zn Sn S S S S Cu Cu Zn Sn S S S S Co Co As As As As Co Co S S S S Co Co As As As As Co Co S S S S Co Co As As As As Co Co S S S S Co Co As As As As Co Co S S S S Co Co As As As As Co Co S S S S Co Co As As As As Co Co S S S S Co Co As As As As Co Co S S S S Co Co As As As As Co Co S S", "substrate_atoms": 72, "positions_from_the_learned_potential_A": [[3.37, 6.27, 7.22], [1.84, 4.8, 7.11], [0.35, 10.39, 9.09], [2.26, 3.33, 8.7], [5.39, 5.52, 8.5], [2.12, 8.34, 8.33], [1.5, 1.41, 9.64], [4.07, 4.08, 9.79], [4.01, 9.3, 9.8], [1.25, 6.74, 10.01], [2.71, 5.37, 11.11], [5.34, 8.12, 11.25], [2.77, 10.75, 11.1], [0.04, 2.68, 11.19], [4.07, 6.67, 12.46], [1.29, 9.52, 12.47], [1.46, 4.08, 12.57], [4.01, 1.29, 12.58], [5.4, 0.0, 13.86], [2.7, 2.69, 13.86], [5.4, 5.38, 13.86], [2.7, 8.08, 13.86], [1.39, 1.3, 15.13], [3.97, 4.08, 15.17], [4.13, 9.47, 15.26], [1.31, 6.68, 15.29], [2.7, 5.38, 16.56], [5.4, 8.08, 16.56], [2.7, 0.0, 16.56], [5.4, 2.69, 16.56], [4.09, 6.68, 17.83], [1.27, 9.47, 17.87], [1.43, 4.08, 17.95], [4.0, 1.3, 17.99], [5.4, 0.0, 19.26], [2.7, 2.69, 19.26], [5.4, 5.38, 19.26], [2.7, 8.08, 19.26], [1.39, 1.3, 20.53], [3.97, 4.08, 20.57], [4.13, 9.47, 20.65], [1.31, 6.68, 20.69], [2.7, 5.38, 21.96], [5.4, 8.08, 21.96], [2.7, 0.0, 21.96], [5.4, 2.69, 21.96], [4.09, 6.68, 23.23], [1.27, 9.47, 23.26], [1.43, 4.08, 23.35], [4.0, 1.3, 23.39], [5.4, 0.0, 24.66], [2.7, 2.69, 24.66], [5.4, 5.38, 24.66], [2.7, 8.08, 24.66], [1.41, 1.26, 25.91], [3.9, 4.13, 25.94], [4.12, 9.48, 26.06], [1.3, 6.73, 26.08], [2.75, 5.51, 27.41], [0.14, 8.2, 27.41], [2.58, 10.64, 27.4], [5.3, 2.62, 27.21], [4.17, 6.85, 28.6], [1.36, 9.44, 28.94], [1.25, 4.11, 28.52], [3.99, 1.2, 28.75], [5.33, 10.73, 30.1], [2.7, 2.8, 29.5], [5.34, 5.42, 29.96], [3.24, 8.37, 30.44], [3.53, 4.16, 30.96], [2.19, 5.93, 31.07], [3.64, 3.12, 53.37], [2.25, 5.81, 53.36], [4.2, 6.54, 52.62], [1.69, 3.85, 52.62], [4.94, 4.46, 52.07], [0.95, 1.77, 52.07], [3.64, 1.76, 50.55], [2.25, 4.45, 50.55], [4.34, 3.81, 49.81], [1.55, 6.5, 49.81], [4.93, 5.84, 49.2], [0.96, 3.15, 49.2], [3.66, 3.15, 47.77], [2.23, 5.84, 47.77], [4.26, 6.49, 47.14], [1.63, 3.8, 47.14], [4.94, 4.43, 46.4], [0.95, 1.74, 46.4], [3.65, 1.74, 44.96], [2.24, 4.43, 44.96], [4.33, 3.8, 44.22], [1.56, 6.49, 44.22], [4.92, 5.84, 43.59], [0.96, 3.15, 43.59], [3.66, 3.15, 42.16], [2.23, 5.84, 42.16], [4.26, 6.49, 41.53], [1.63, 3.8, 41.52], [4.94, 4.43, 40.79], [0.95, 1.74, 40.79], [3.65, 1.74, 39.35], [2.24, 4.43, 39.35], [4.33, 3.8, 38.61], [1.56, 6.49, 38.61], [4.92, 5.84, 37.98], [0.96, 3.15, 37.98], [3.66, 3.13, 36.55], [2.24, 5.84, 36.57], [4.26, 6.5, 35.96], [1.63, 3.8, 35.95], [4.93, 4.43, 35.21], [0.94, 1.75, 35.19], [3.62, 1.77, 33.6], [2.2, 4.4, 33.78], [4.31, 3.88, 33.03], [1.6, 6.48, 33.12], [5.02, 5.89, 32.55], [0.91, 3.11, 32.4], [3.64, 8.5, 53.37], [2.25, 0.43, 53.36], [4.2, 1.16, 52.62], [1.69, 9.24, 52.62], [4.94, 9.85, 52.07], [0.95, 7.16, 52.07], [3.64, 7.15, 50.55], [2.25, 9.84, 50.55], [4.34, 9.19, 49.81], [1.55, 1.12, 49.81], [4.93, 0.46, 49.2], [0.96, 8.53, 49.2], [3.66, 8.53, 47.77], [2.23, 0.46, 47.77], [4.26, 1.1, 47.14], [1.63, 9.19, 47.14], [4.94, 9.81, 46.4], [0.95, 7.12, 46.4], [3.65, 7.12, 44.96], [2.24, 9.81, 44.96], [4.33, 9.19, 44.22], [1.56, 1.11, 44.22], [4.92, 0.46, 43.59], [0.96, 8.53, 43.59], [3.66, 8.53, 42.16], [2.23, 0.46, 42.16], [4.26, 1.1, 41.53], [1.63, 9.19, 41.52], [4.94, 9.81, 40.79], [0.95, 7.12, 40.79], [3.65, 7.12, 39.35], [2.24, 9.81, 39.35], [4.33, 9.19, 38.61], [1.56, 1.11, 38.61], [4.92, 0.46, 37.98], [0.96, 8.53, 37.98], [3.67, 8.55, 36.55], [2.23, 0.46, 36.54], [4.25, 1.11, 35.88], [1.64, 9.19, 35.92], [4.95, 9.82, 35.15], [0.96, 7.13, 35.23], [3.67, 7.16, 33.78], [2.25, 9.85, 33.67], [4.36, 9.18, 33.01], [1.5, 1.14, 33.09], [4.99, 0.39, 32.29], [0.97, 8.48, 32.39]], "relaxed_positions_A": [[3.37, 6.27, 7.22], [1.84, 4.8, 7.11], [0.35, 10.39, 9.09], [2.26, 3.33, 8.7], [5.39, 5.52, 8.5], [2.12, 8.34, 8.33], [1.5, 1.41, 9.64], [4.07, 4.08, 9.79], [4.01, 9.3, 9.8], [1.25, 6.74, 10.01], [2.71, 5.37, 11.11], [5.34, 8.12, 11.25], [2.77, 10.75, 11.1], [0.04, 2.68, 11.19], [4.07, 6.67, 12.46], [1.29, 9.52, 12.47], [1.46, 4.08, 12.57], [4.01, 1.29, 12.58], [5.4, 0.0, 13.86], [2.7, 2.69, 13.86], [5.4, 5.38, 13.86], [2.7, 8.08, 13.86], [1.39, 1.3, 15.13], [3.97, 4.08, 15.17], [4.13, 9.47, 15.26], [1.31, 6.68, 15.29], [2.7, 5.38, 16.56], [5.4, 8.08, 16.56], [2.7, 0.0, 16.56], [5.4, 2.69, 16.56], [4.09, 6.68, 17.83], [1.27, 9.47, 17.87], [1.43, 4.08, 17.95], [4.0, 1.3, 17.99], [5.4, 0.0, 19.26], [2.7, 2.69, 19.26], [5.4, 5.38, 19.26], [2.7, 8.08, 19.26], [1.39, 1.3, 20.53], [3.97, 4.08, 20.57], [4.13, 9.47, 20.65], [1.31, 6.68, 20.69], [2.7, 5.38, 21.96], [5.4, 8.08, 21.96], [2.7, 0.0, 21.96], [5.4, 2.69, 21.96], [4.09, 6.68, 23.23], [1.27, 9.47, 23.26], [1.43, 4.08, 23.35], [4.0, 1.3, 23.39], [5.4, 0.0, 24.66], [2.7, 2.69, 24.66], [5.4, 5.38, 24.66], [2.7, 8.08, 24.66], [1.43, 1.24, 25.91], [3.9, 4.13, 25.94], [4.13, 9.47, 26.07], [1.3, 6.73, 26.09], [2.76, 5.52, 27.4], [0.15, 8.21, 27.42], [2.59, 10.62, 27.4], [5.3, 2.61, 27.19], [4.17, 6.86, 28.62], [1.36, 9.46, 28.96], [1.25, 4.11, 28.5], [4.0, 1.2, 28.74], [5.41, 10.83, 30.13], [2.72, 2.8, 29.45], [5.33, 5.4, 29.97], [3.2, 8.32, 30.48], [3.52, 4.13, 30.96], [2.17, 5.93, 31.08], [3.64, 3.12, 53.38], [2.24, 5.82, 53.38], [4.19, 6.55, 52.63], [1.69, 3.86, 52.63], [4.93, 4.47, 52.08], [0.95, 1.78, 52.08], [3.63, 1.77, 50.56], [2.24, 4.46, 50.56], [4.34, 3.82, 49.82], [1.54, 6.51, 49.82], [4.93, 5.85, 49.21], [0.95, 3.15, 49.21], [3.65, 3.15, 47.78], [2.22, 5.85, 47.78], [4.25, 6.49, 47.15], [1.63, 3.81, 47.15], [4.93, 4.43, 46.41], [0.94, 1.74, 46.41], [3.64, 1.74, 44.98], [2.23, 4.43, 44.97], [4.32, 3.81, 44.24], [1.55, 6.5, 44.24], [4.92, 5.85, 43.61], [0.96, 3.16, 43.6], [3.65, 3.15, 42.17], [2.22, 5.85, 42.17], [4.25, 6.49, 41.54], [1.63, 3.81, 41.54], [4.93, 4.43, 40.8], [0.94, 1.74, 40.8], [3.64, 1.74, 39.36], [2.23, 4.43, 39.36], [4.32, 3.81, 38.62], [1.55, 6.5, 38.62], [4.92, 5.85, 37.99], [0.96, 3.16, 37.99], [3.65, 3.14, 36.56], [2.23, 5.84, 36.59], [4.26, 6.5, 35.97], [1.62, 3.8, 35.96], [4.92, 4.44, 35.22], [0.94, 1.76, 35.21], [3.61, 1.76, 33.62], [2.2, 4.39, 33.8], [4.29, 3.88, 33.04], [1.58, 6.47, 33.14], [5.01, 5.87, 32.57], [0.89, 3.09, 32.44], [3.64, 8.51, 53.38], [2.24, 0.43, 53.38], [4.19, 1.16, 52.63], [1.69, 9.24, 52.63], [4.93, 9.85, 52.08], [0.95, 7.16, 52.08], [3.63, 7.15, 50.56], [2.24, 9.84, 50.56], [4.34, 9.2, 49.82], [1.54, 1.12, 49.82], [4.93, 0.46, 49.21], [0.95, 8.54, 49.21], [3.65, 8.54, 47.78], [2.22, 0.46, 47.78], [4.25, 1.11, 47.15], [1.63, 9.19, 47.15], [4.93, 9.82, 46.41], [0.94, 7.13, 46.41], [3.64, 7.13, 44.98], [2.23, 9.82, 44.97], [4.32, 9.19, 44.24], [1.55, 1.11, 44.24], [4.92, 0.46, 43.61], [0.96, 8.54, 43.6], [3.65, 8.54, 42.17], [2.22, 0.46, 42.17], [4.25, 1.11, 41.54], [1.63, 9.19, 41.54], [4.93, 9.82, 40.8], [0.94, 7.13, 40.8], [3.64, 7.13, 39.36], [2.23, 9.82, 39.36], [4.32, 9.19, 38.62], [1.55, 1.11, 38.62], [4.92, 0.46, 37.99], [0.96, 8.54, 37.99], [3.66, 8.55, 36.56], [2.23, 0.46, 36.55], [4.25, 1.11, 35.88], [1.63, 9.19, 35.92], [4.93, 9.82, 35.17], [0.95, 7.13, 35.24], [3.66, 7.15, 33.8], [2.23, 9.82, 33.69], [4.33, 9.17, 33.01], [1.48, 1.13, 33.12], [4.97, 0.37, 32.3], [0.95, 8.46, 32.4]], "largest_force_eV_per_A": 0.019}, "notes_on_the_results": {"known_limit": "Our DFT code often warns that a k-mesh, which is shifted off Γ, lacks the crystal's symmetry. For 107 bulk crystals with that warning, the HSE06 gaps were within 0.1 eV of VASP's. Its effect on the slabs is untested. ", "warnings": ["Cu₂ZnSnS₄'s bare levels, and so the dipole, are those of its partly filled plane, and may be far from a real surface's. So may the line-up, where the crystals hardly bond.", "The joined cell has rearranged, moving an atom of S in Cu₂ZnSnS₄ by 1.2 Å, and another search could end elsewhere."]}, "run_times": ["structure search with the learned potential PET-MAD and D3 (168 atoms): 305 s on 16 vCPUs (AMD EPYC).", "r²SCAN+rVV10 potentials and edges of a bulk crystal in our DFT code, 2 runs (8 to 12 atoms): 11 to 14 s each on 16 vCPUs (AMD EPYC, Intel Xeon).", "HSE06 band edges of a bulk crystal in our DFT code, 2 runs (8 to 12 atoms): 16 to 19 s each on 16 vCPUs (AMD EPYC).", "r²SCAN+rVV10 relaxation of a slab in our DFT code, 5 runs (72 to 168 atoms): 71 to 574 s each on 16 vCPUs (AMD EPYC).", "r²SCAN+rVV10 single point of a slab in our DFT code, 5 runs (72 to 168 atoms): 30 to 277 s each on 16 vCPUs (AMD EPYC)."]}